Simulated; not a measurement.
{"formula": "Li7SbAs4", "space_group": "C2/c", "property": "orbital make-up of the electronic states", "method": {"name": "r²SCAN, with Löwdin's projections of the states", "program": "our DFT code", "known_error": "In our tests on 61 crystals, our DFT code and VASP agreed within 0.05 eV on a centre and 1 point on a share nine times in ten, but another choice of orbitals often changes a share by 10 to 60% of itself, and typically moves a centre by 0.1 eV, or by 0.3 for an early metal's d and 0.7 for a metal's p."}, "notes": ["Our DFT code projects the states on free atoms' orbitals, made orthogonal by Löwdin's method, and our own script averages over energy, so counts and shares are approximate.", "A shell's centre is the mean energy of the middle 80% of its filled states, over all its element's atoms, and its marks are the means around their 10% and 90% points. Its count includes its share of the bonds, so a formally empty shell has one too.", "Energies are from the valence-band top, and states are counted down to −17 eV. A shell may have gaps between its marks, so its centre is a mean and needn't be a level. Weight in a distant band can pull a mark far out, and the centre too.", "The shares of the highest filled and the lowest empty state are means over any states that are degenerate with them. Those within 0.3 eV can differ, since a flatter band nearby can outweigh that state.", "The rest of the states lies in shells that aren't named, such as most elements' outer s, or in no orbital, as between the atoms. Most metals' empty p shells aren't projected on, so their neighbours' counts and shares take in part of that weight.", "These states are calculated without spin–orbit coupling, which would split Sb 5p."], "caution": "The crystal's structure or ground state is in some doubt; see the notes after the results.", "structure": {"cell": {"a": 13.671, "b": 6.175, "c": 12.292, "beta": 116.49}, "sites": [["Li", "4e", 0, 0.2406, 0.25], ["Li", "8f", -0.0001, 0.2493, 0.0092], ["Li", "8f", 0.2419, 0.2482, 0.364], ["Li", "8f", 0.245, 0.2497, 0.1155], ["Sb", "4e", 0, 0.7407, 0.25], ["As", "8f", 0.1233, 0.4971, 0.9333], ["As", "8f", 0.1255, 0.0222, 0.6909]], "relaxed_in": "r²SCAN", "starting_structure": "a guess, made by putting other elements into another crystal's structure, and relaxing or resizing it with learned potentials"}, "values": {"filled_shells": {"Sb 5s": {"electrons_per_atom": 1.4, "centre_eV": -10.21, "lower_mark_eV": -12.4, "upper_mark_eV": -7.4}, "Sb 5p": {"electrons_per_atom": 2.9, "centre_eV": null, "lower_mark_eV": null, "upper_mark_eV": -2.8}, "As 4s": {"electrons_per_atom": 1.7, "centre_eV": -9.89, "lower_mark_eV": -11.4, "upper_mark_eV": -6.2}, "As 4p": {"electrons_per_atom": 4.5, "centre_eV": -1.72, "lower_mark_eV": -4.0, "upper_mark_eV": -0.5}}, "shares_within_0.3_eV_of_the_valence_band_top_percent": {"As 4p": 96, "the rest": 4}, "shares_within_0.3_eV_of_the_conduction_band_bottom_percent": {"As 4p": 59, "Sb 5s": 21, "As 4s": 2, "Sb 5p": 2, "the rest": 16}, "shares_of_the_highest_filled_state_percent": {"As 4p": 97, "the rest": 3}, "shares_of_the_lowest_empty_state_percent": {"As 4p": 61, "Sb 5s": 21, "As 4s": 2, "the rest": 16}}, "ground_state": {"method": "r²SCAN", "program": "our DFT code", "energy_above_hull_meV_per_atom": 0, "magnetic_order": "none"}, "notes_on_the_results": {"notes": ["Part of Sb 5p lies far down, among the s bands, which pull its lower mark down to −10.2 eV, and can pull its centre too, which comes out at −4.74 eV, so neither is given as a value.", "The remaining notes are on the crystal's structure and ground state.", "Without spin–orbit coupling, a narrow gap in r²SCAN of a compound of Sb, Te, Hg or Tl can be too wide as well as too narrow."]}, "run_times": {"this_property": ["Our DFT code, r²SCAN single point with density of states (24 atoms, 5×5×5 k-mesh, 11×11×11 k-mesh for the density of states): 2.9 min on 16 vCPUs (Intel Xeon)."]}}